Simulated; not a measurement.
{"series": "Local modes of C_O(+3) across hosts", "what_changes": "the host", "about": "These values are gathered from the members' own records, and the series may have further members that aren't given here. A pair of members is compared in the methods that have both. The methods disagree on it if two put it in opposite orders, each by more than any stated margin, and it's otherwise too close to tell if one is within that margin. Signs are counted likewise. A percentage is null where the mean size is within the margin. Agreement between methods doesn't show that they're right.", "quantities": [{"quantity": "the harmonic wavenumber of the highest local vibrational mode of the defect's light atoms and their neighbours, in cm⁻¹", "methods_and_checks": ["Plane-wave PAW DFT in VASP, by finite displacements, in cells of 64 to 224 sites. Each method relaxes the defect itself, on one fixed lattice. A mode counts as local only outside the host's phonon bands, so a defect with none may still vibrate faster than one whose mode lies in a gap between them. Another method's value is for the mode that is highest in r²SCAN, though it may not be that method's own highest. It's r²SCAN's value times their ratio, which may be from a smaller cell or fewer k-points. A small v is a vacancy. For modes of heavier atoms, r²SCAN passed a check against 45 measured lines in semiconductors, with none in an oxide. It found no mode for one. Its harmonic values of the rest were 2.0% off on average and 9% at worst, and its changes between defects in one host were 8% off, with the right sign in 269 of the 270 that were over 3%. HSE06 was about 2% off, and PBEsol and RPBE 3 to 4% too low."], "members": [{"member": "Hf₀.₅Zr₀.₅O₂ in hafnia's polar orthorhombic form, with Hf and Zr in alternate (001) planes", "note": "In r²SCAN it lies 34% above the host's phonon bands. The light atom with the largest share is C (60%), which is nearest to O at 1.39 Å and O at 1.40 Å.", "r²SCAN": 1052.0, "HSE06": 1101.0, "PBEsol": 1042.0, "RPBE": 1024.0}, {"member": "monoclinic HfO₂", "note": "In r²SCAN it lies 26% above the host's phonon bands. The light atom with the largest share is C (61%), which is nearest to O at 1.39 Å and O at 1.41 Å.", "r²SCAN": 1031.0, "HSE06": 1083.0, "PBEsol": 1026.0, "RPBE": 1012.0}, {"member": "monoclinic ZrO₂", "note": "In r²SCAN it lies 28% above the host's phonon bands. The light atom with the largest share is C (60%), which is nearest to O at 1.38 Å and O at 1.40 Å.", "r²SCAN": 1031.0, "HSE06": 1082.0, "PBEsol": 1030.0, "RPBE": 1011.0}, {"member": "polar orthorhombic HfO₂", "note": "In r²SCAN it lies 34% above the host's phonon bands. The light atom with the largest share is C (61%), which is nearest to O at 1.40 Å and O at 1.40 Å.", "r²SCAN": 1050.0, "HSE06": 1101.0, "PBEsol": 1041.0, "RPBE": 1024.0}, {"member": "α-Al₂O₃", "note": "In r²SCAN it lies 18% above the host's phonon bands. The light atom with the largest share is C (64%), which is nearest to O at 1.42 Å and O at 1.45 Å.", "r²SCAN": 1035.0, "HSE06": 1092.0, "PBEsol": 1027.0, "RPBE": 1009.0}], "agreement": {"margin": 10.0, "all methods": {"on_each_member's_sign": {"agree": 5, "disagree": 0}, "on_each_pair's_order": {"agree": 4, "disagree": 0, "too_close_to_tell": 6}}, "HSE06 against r²SCAN": {"on_each_member's_sign": {"agree": 5, "disagree": 0}, "on_each_pair's_order": {"agree": 4, "disagree": 0, "too_close_to_tell": 6}, "mean_difference": 52.0, "mean_absolute_difference_as_percent_of_the_mean_size": 5.0, "mean_absolute_difference_in_changes_between_members_as_percent_of_their_mean_size": 27.9}, "PBEsol against r²SCAN": {"on_each_member's_sign": {"agree": 5, "disagree": 0}, "on_each_pair's_order": {"agree": 6, "disagree": 0, "too_close_to_tell": 4}, "mean_difference": -6.6, "mean_absolute_difference_as_percent_of_the_mean_size": 0.6, "mean_absolute_difference_in_changes_between_members_as_percent_of_their_mean_size": 36.1}, "RPBE against r²SCAN": {"on_each_member's_sign": {"agree": 5, "disagree": 0}, "on_each_pair's_order": {"agree": 6, "disagree": 0, "too_close_to_tell": 4}, "mean_difference": -23.8, "mean_absolute_difference_as_percent_of_the_mean_size": 2.3, "mean_absolute_difference_in_changes_between_members_as_percent_of_their_mean_size": 39.3}}}]}